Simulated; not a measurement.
{"formula": "Ca8AuAs5", "space_group": "I-4", "property": "Bader charges", "method": {"name": "r²SCAN+rVV10, with Bader's analysis of the density", "program": "our DFT code", "known_error": "In our tests on over 100 crystals, our DFT code's and VASP's mean charges of an element differed by 0.01 e in the median, and by about 0.3 e at most, in perchlorates, where our DFT code's match a calculation with all the electrons."}, "notes": ["A Bader charge is not an oxidation state: in a salt it's usually smaller, and in an alloy it also counts how the atoms share the space.", "Our own script averages the atoms' charges, and gives any maximum of the density on a bond between two like atoms of a non-metal or metalloid to those atoms.", "The values leave out spin–orbit coupling.", "The remaining notes are on the crystal's structure and ground state.", "The gap in r²SCAN+rVV10 is typically 20 to 30% too narrow, by our tests.", "With spin–orbit coupling a gap in r²SCAN+rVV10 is usually too narrow, so it needn't be nearer the real one than the gap without."], "structure": {"cell": {"a": 8.938, "c": 8.854}, "sites": [["Ca", "8g", 0.0729, 0.3324, 0.9462], ["Ca", "8g", 0.072, 0.1877, 0.3161], ["Au", "2a", 0, 0, 0], ["As", "2c", 0, 0.5, 0.25], ["As", "8g", 0.1342, 0.2514, 0.6315]], "relaxed_in": "r²SCAN+rVV10", "starting_structure": "a guess, made by putting other elements into another crystal's structure, and relaxing or resizing it with learned potentials"}, "values": {"mean_charges_e": {"Ca": 1.39, "Au": -1.15, "As": -2.0}, "mean_basin_volumes_Å3": {"Ca": 14.5, "Au": 38.2, "As": 39.9}}, "ground_state": {"method": "r²SCAN+rVV10", "program": "our DFT code", "energy_above_hull_meV_per_atom": 0, "magnetic_order": "none"}, "run_times": {"this_property": ["Our DFT code, r²SCAN+rVV10 single point with Bader charges (14 atoms, 108 k-points): 41 s on 4 vCPUs (AMD EPYC)."]}}